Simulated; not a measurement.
{"material": "Pca2₁ ZrO₂(110) on Fm-3m PbSe(110)", "family": "junctions of semiconductors and insulators", "design": {"substrate": "PbSe", "film": "ZrO2 Pca2_1", "fit": 1}, "method": "One abrupt interface between two stoichiometric slabs in vacuum, at 0 K, with the film strained to the substrate. Indices are on the axes of each space group's standard setting. Each crystal was relaxed beforehand in r²SCAN+rVV10 in VASP. The learned potential PET-MAD ranked its faces and endings, and with D3 chose the arrangement, and but for magnetic metals and some other magnets set the film's thinning and inner displacements and each slab's far face, which DFT holds as they are. r²SCAN+rVV10 in our DFT code (PAW, 480 eV, dipole correction) relaxed up to 6 Å on each side of the interface, and the same atoms of each slab alone, for up to three pairs of endings. The values are those of the pair with the highest work of separation less the cost of its two cuts, which is the potential's less what the bare slabs gain in DFT. Band edges are those of the unstrained bulk crystals in HSE06, plus any spin–orbit shift, lined up by the atoms' potentials in each slab's middle, and followed to the interface along any field there. The spin–orbit shifts of PbSe are HSE06's own, on that build. They're how far the whole zone's edges move, against the mean potential, when the coupling is turned on. The spin–orbit shifts of ZrO₂ are from r²SCAN in VASP.", "check_against_measurements": {"summary": "The valence offsets were compared with published measurements on 103 pairs, whatever face was measured, and the conduction offsets on 40, many of them derived from measured gaps. They were 0.91 and 0.93 eV off (root mean square). Half of the valence offsets were within 0.38 eV, but 19 missed by over 1 eV, and the worst by 3.9 eV. Sorted afterwards, those with a face that is said to be made neutral by a partly filled plane, or with a warning of a field, did no better than predicting no change, and those with a gap of over 6 eV were about 1.2 eV off. The work and the dipole are unchecked. About a fifth of the library was added after this comparison: most of its magnets, ordered alloys and semimetals, every crystal of over 24 atoms, and those with Pr, Nd or a noble gas.", "properties": {"valence offset": {"bar": "missed, with a mean error in a change of 0.92 eV, against a bar of 0.35 and 1.76 for predicting no change", "least_change_taken_as_resolved": "0.95 eV"}, "conduction offset": {"bar": "missed, with a mean error in a change of 0.70 eV, against a bar of 0.35 and 1.42 for predicting no change", "least_change_taken_as_resolved": "0.95 eV"}}}, "known_limit": "Our DFT code often warns that a k-mesh, which is shifted off Γ, lacks the crystal's symmetry. For 107 bulk crystals with that warning, the HSE06 gaps were within 0.1 eV of VASP's. Its effect on the slabs is untested.", "warnings": ["Nothing tests how far the two crystals would react in time, or whether this interface could be grown. Other faces, endings or oxygen contents can give very different values."], "caution": "Some of these results are doubtful; see the notes after them.", "substrate": {"formula": "PbSe", "space_group": "Fm-3m", "lattice_lengths_A": [6.145, 6.145, 6.145], "face": "(110)", "cells_in_the_ending": 1, "outer_planes_before_relaxing": "PbSe, PbSe at 2.2 Å", "on_the_relaxed_bare_face": "each element's outermost atom lies at a depth of 0.0 Å for Se and 0.0 Å for Pb", "hse06_gap_eV": 0.15, "r2scan_rvv10_gap_without_spin_orbit_coupling_eV": 0.57, "spin_orbit_coupling_included": true, "bare_ionisation_energy_eV": 4.63, "bare_electron_affinity_eV": 4.47}, "film": {"formula": "ZrO2", "space_group": "Pca2_1", "lattice_lengths_A": [5.272, 5.064, 5.085], "face": "(110)", "cells_in_the_ending": 1, "outer_planes_before_relaxing": "ZrO₃, Zr at 0.4 Å, O at 0.9 Å, O at 1.3 Å", "on_the_relaxed_bare_face": "each element's outermost atom lies at a depth of 0.0 Å for O and 0.5 Å for Zr", "note": "The lattice lengths are the unstrained crystal's, and the bare levels the strained film's.", "hse06_gap_eV": 5.5, "r2scan_rvv10_gap_without_spin_orbit_coupling_eV": 4.39, "spin_orbit_coupling_included": true, "bare_ionisation_energy_eV": 7.14, "bare_electron_affinity_eV": 1.64}, "fit": "2 cells of ZrO₂(110) on 3 of PbSe(110), with [1-10] along [1-1-2], in 80.1 Å² and 186 atoms; the film is strained by +4.7% and +2.9% in the plane and −2.2% along its normal", "values": {"valence_offset_eV": -3.03, "conduction_offset_eV": 2.32, "work_of_separation_J_per_m2": 0.8, "shortest_distance_across_A": 2.34, "interface_dipole_eV": -0.51, "alignment": "straddling (type I), with the lower conduction edge in PbSe and the higher valence edge in PbSe"}, "standard_errors": {}, "definitions": {"valence_offset_eV": "The film's valence edge less the substrate's.", "conduction_offset_eV": "The film's conduction edge less the substrate's.", "work_of_separation_J_per_m2": "The energy to part the interface into two relaxed slabs, with the film still strained.", "shortest_distance_across_A": "The shortest distance between an atom of the substrate and one of the film.", "interface_dipole_eV": "How far joining raises the film's levels against the substrate's, from where a common vacuum level puts them."}, "search": ["the learned potential PET-MAD, with D3's dispersion, relaxed 32 placings of 2 pairs of endings, and has a work of separation of 0.86 J/m² for this one", "PbSe ends, before relaxing and in one cell of its face, in PbSe, PbSe at 2.2 Å", "ZrO₂ ends, before relaxing and in one cell of its face, in ZrO₃, Zr at 0.4 Å, O at 0.9 Å, O at 1.3 Å"], "other_endings": ["in the same DFT with ZrO₂ ending in O, Zr₂O at 0.6 Å, O₂ at 0.9 Å, ZrO₃ at 2.4 Å, which ranks 0.13 J/m² behind: valence offset −3.27 eV, conduction offset +2.08 eV, dipole −0.18 eV and work of separation 0.80 J/m², with a bare ionisation energy of 7.71 eV for ZrO₂ and O–Pb nearest across (its joined cell's furthest atom, of O, moved 1.30 Å; less sure, for a rearranged joined cell and the start of a reaction or of mixing)"], "bonding": "shortest distance across 2.34 Å (O–Pb, the film's atom first); contacts within 1.17 times their covalent radii and 0.7 Å of both atoms' shortest: O–Pb 1.2 per nm² at 2.34 Å, Zr–Se 2.5 per nm² at 2.71–2.87 Å, Zr–Pb 1.2 per nm² at 3.21 Å", "structure": {"cell_A": [[4.345, 6.145, 0.0], [-8.69, 6.145, 0.0], [0.0, 0.0, 53.76]], "symbols": "Pb Se Pb Se Pb Se Pb Se Pb Se Pb Se Pb Se Pb Se Pb Se Pb Se Pb Se Pb Se Pb Se Pb Se Pb Se Pb Se Pb Se Pb Se Pb Se Pb Se Pb Se Pb Se Pb Se Pb Se Pb Se Pb Se Pb Se Pb Se Pb Se Pb Se Pb Se Pb Se Pb Se O O O Zr Zr O O Zr Zr O O O O O O Zr Zr O O Zr Zr O O O O O O Zr Zr O O Zr Zr O O O O O O Zr Zr O O Zr Zr O O O O O O Zr Zr O O Zr Zr O O O O O O Zr Zr O O Zr Zr O O O O O O Zr Zr O O Zr Zr O O O O O O Zr Zr O O Zr Zr O O O O O O Zr Zr O O Zr Zr O O O O O O Zr Zr O O Zr Zr O O O", "substrate_atoms": 66, "positions_from_the_learned_potential_A": [[-4.34, 6.34, 6.79], [-4.35, 9.13, 6.75], [-2.18, 9.23, 8.69], [-2.17, 6.14, 8.72], [-4.34, 6.17, 11.1], [-4.34, 9.18, 11.1], [-2.17, 9.22, 13.18], [-2.17, 6.14, 13.18], [-4.35, 6.14, 15.36], [-4.35, 9.22, 15.36], [-2.17, 9.22, 17.53], [-2.17, 6.14, 17.53], [-4.35, 6.14, 19.7], [-4.35, 9.22, 19.7], [-2.17, 9.22, 21.87], [-2.17, 6.14, 21.87], [-4.31, 6.12, 23.95], [-4.37, 9.22, 23.89], [-2.22, 9.15, 26.13], [-2.24, 6.11, 26.26], [-4.38, 5.98, 28.11], [-4.26, 9.1, 28.1], [0.0, 0.2, 6.79], [-0.0, 2.99, 6.75], [2.17, 3.08, 8.69], [-6.52, 6.14, 8.72], [0.0, 0.03, 11.1], [0.0, 3.04, 11.1], [2.17, 3.07, 13.18], [-6.52, 6.14, 13.18], [0.0, 0.0, 15.36], [0.0, 3.07, 15.36], [2.17, 3.07, 17.53], [-6.52, 6.14, 17.53], [0.0, 0.0, 19.7], [0.0, 3.07, 19.7], [2.17, 3.07, 21.87], [-6.52, 6.14, 21.87], [4.24, 6.18, 24.07], [-0.07, 3.07, 24.03], [2.2, 3.2, 26.32], [-6.51, 6.14, 26.39], [-3.87, 11.76, 28.73], [0.15, 3.3, 28.36], [0.0, 6.34, 6.79], [-0.0, 9.13, 6.75], [-2.18, 3.08, 8.69], [2.17, 6.14, 8.72], [0.0, 6.17, 11.1], [0.0, 9.18, 11.1], [-2.17, 3.07, 13.18], [2.17, 6.14, 13.18], [0.0, 6.14, 15.36], [-4.35, 3.07, 15.36], [-2.17, 3.07, 17.53], [2.17, 6.14, 17.53], [0.0, 6.14, 19.7], [-4.35, 3.07, 19.7], [-2.17, 3.07, 21.87], [2.17, 6.14, 21.87], [0.1, 6.15, 24.13], [-4.24, 3.06, 23.98], [-2.07, 3.02, 26.38], [2.22, 6.19, 26.25], [-0.14, 6.37, 28.62], [-0.24, 9.33, 28.29], [-2.16, 1.75, 47.0], [2.42, 4.01, 47.01], [-8.63, 6.12, 46.73], [-2.22, 3.72, 46.52], [-0.0, 7.14, 46.51], [-0.39, 4.81, 46.49], [0.86, 2.1, 45.69], [-1.04, 0.89, 45.28], [1.26, 4.08, 45.33], [1.27, 6.36, 45.0], [-1.74, 2.94, 44.79], [-5.32, 10.85, 44.8], [0.02, 4.6, 43.5], [-0.04, 0.87, 43.47], [-6.59, 9.04, 43.25], [-0.06, 6.75, 43.15], [-2.2, 3.87, 43.01], [1.62, 7.82, 42.62], [2.9, 5.04, 42.11], [1.07, 3.83, 41.66], [-1.02, 0.83, 41.54], [-0.99, 3.18, 41.44], [0.23, 5.85, 41.29], [-7.62, 7.63, 41.26], [2.08, 7.54, 39.9], [2.05, 3.8, 39.88], [-4.54, 11.99, 39.72], [-2.33, 3.58, 39.62], [-0.12, 6.76, 39.5], [-0.65, 4.63, 39.05], [0.64, 1.85, 38.54], [3.15, 6.78, 38.09], [1.07, 3.78, 37.97], [1.1, 6.13, 37.87], [-2.03, 2.65, 37.71], [-5.54, 10.58, 37.69], [-0.18, 4.35, 36.33], [-0.21, 0.61, 36.3], [-6.8, 8.79, 36.15], [-0.24, 6.53, 36.05], [-2.38, 3.56, 35.93], [1.43, 7.58, 35.48], [2.71, 4.77, 34.96], [0.85, 3.55, 34.56], [3.16, 6.72, 34.48], [-1.16, 2.9, 34.31], [0.02, 5.57, 34.12], [-7.8, 7.37, 34.1], [1.85, 7.21, 32.84], [1.84, 3.41, 32.76], [-4.7, 11.74, 32.69], [-2.59, 3.29, 32.28], [-0.35, 6.51, 32.36], [-0.84, 4.31, 31.85], [0.46, 1.49, 31.21], [2.83, 6.55, 31.16], [0.89, 3.6, 30.96], [0.85, 5.83, 30.81], [-2.23, 2.21, 30.63], [2.88, 4.37, 30.65], [-6.5, 4.82, 47.0], [-1.93, 7.08, 47.01], [-4.28, 3.05, 46.73], [-6.56, 6.8, 46.52], [-4.35, 10.21, 46.51], [-4.73, 7.88, 46.49], [-3.49, 5.17, 45.69], [-5.38, 3.96, 45.28], [-3.09, 7.16, 45.33], [-3.08, 9.44, 45.0], [-6.09, 6.02, 44.79], [-0.98, 7.78, 44.8], [-4.33, 7.68, 43.5], [-4.38, 3.94, 43.47], [-2.25, 5.96, 43.25], [-4.4, 9.82, 43.15], [-6.55, 6.94, 43.01], [-2.73, 10.9, 42.62], [-1.45, 8.12, 42.11], [-3.28, 6.9, 41.66], [-5.36, 3.9, 41.54], [-5.33, 6.26, 41.44], [-4.11, 8.92, 41.29], [-3.28, 4.56, 41.26], [-2.26, 10.62, 39.9], [-2.3, 6.88, 39.88], [-0.2, 8.91, 39.72], [-6.67, 6.65, 39.62], [-4.46, 9.83, 39.5], [-5.0, 7.7, 39.05], [-3.71, 4.92, 38.54], [-1.19, 9.85, 38.09], [-3.28, 6.85, 37.97], [-3.25, 9.2, 37.87], [-6.37, 5.72, 37.71], [-1.19, 7.51, 37.69], [-4.52, 7.42, 36.33], [-4.56, 3.68, 36.3], [-2.46, 5.72, 36.15], [-4.59, 9.6, 36.05], [-6.72, 6.63, 35.93], [-2.91, 10.65, 35.48], [-1.6, 7.86, 34.92], [-3.49, 6.64, 34.6], [-1.18, 9.81, 34.41], [-5.49, 6.03, 34.33], [-4.26, 8.67, 34.11], [-3.49, 4.27, 34.08], [-2.31, 10.49, 32.72], [-2.49, 6.51, 32.79], [-0.41, 8.64, 32.48], [-6.93, 6.41, 32.41], [-4.72, 9.64, 32.36], [-5.26, 7.41, 31.82], [-3.87, 4.66, 31.19], [-1.46, 9.63, 30.9], [-3.46, 6.71, 31.08], [-3.36, 8.86, 31.06], [-6.61, 5.29, 30.35], [-1.54, 7.13, 30.44]], "relaxed_positions_A": [[-4.34, 6.34, 6.79], [-4.35, 9.13, 6.75], [-2.18, 9.23, 8.69], [-2.17, 6.14, 8.72], [-4.34, 6.17, 11.1], [-4.34, 9.18, 11.1], [-2.17, 9.22, 13.18], [-2.17, 6.14, 13.18], [-4.35, 6.14, 15.36], [-4.35, 9.22, 15.36], [-2.17, 9.22, 17.53], [-2.17, 6.14, 17.53], [-4.35, 6.14, 19.7], [-4.35, 9.22, 19.7], [-2.17, 9.22, 21.87], [-2.17, 6.14, 21.87], [-4.3, 6.12, 23.92], [-4.38, 9.23, 23.92], [-2.22, 9.16, 26.13], [-2.23, 6.11, 26.25], [-4.35, 5.98, 28.08], [-4.27, 9.11, 28.11], [0.0, 0.2, 6.79], [-0.0, 2.99, 6.75], [2.17, 3.08, 8.69], [-6.52, 6.14, 8.72], [0.0, 0.03, 11.1], [0.0, 3.04, 11.1], [2.17, 3.07, 13.18], [-6.52, 6.14, 13.18], [0.0, 0.0, 15.36], [0.0, 3.07, 15.36], [2.17, 3.07, 17.53], [-6.52, 6.14, 17.53], [0.0, 0.0, 19.7], [0.0, 3.07, 19.7], [2.17, 3.07, 21.87], [-6.52, 6.14, 21.87], [4.26, 6.15, 24.03], [-0.06, 3.08, 24.04], [2.2, 3.2, 26.31], [-6.52, 6.15, 26.39], [-3.87, 11.78, 28.69], [0.12, 3.3, 28.36], [0.0, 6.34, 6.79], [-0.0, 9.13, 6.75], [-2.18, 3.08, 8.69], [2.17, 6.14, 8.72], [0.0, 6.17, 11.1], [0.0, 9.18, 11.1], [-2.17, 3.07, 13.18], [2.17, 6.14, 13.18], [0.0, 6.14, 15.36], [-4.35, 3.07, 15.36], [-2.17, 3.07, 17.53], [2.17, 6.14, 17.53], [0.0, 6.14, 19.7], [-4.35, 3.07, 19.7], [-2.17, 3.07, 21.87], [2.17, 6.14, 21.87], [0.11, 6.15, 24.08], [-4.25, 3.08, 24.0], [-2.09, 3.0, 26.32], [2.2, 6.2, 26.29], [-0.13, 6.33, 28.52], [-0.24, 9.32, 28.31], [-2.15, 1.74, 47.0], [2.42, 4.01, 47.01], [-8.62, 6.12, 46.73], [-2.21, 3.72, 46.51], [0.0, 7.13, 46.51], [-0.38, 4.81, 46.49], [0.86, 2.1, 45.69], [-1.03, 0.89, 45.28], [1.26, 4.08, 45.32], [1.27, 6.36, 45.0], [-1.74, 2.94, 44.79], [-5.32, 10.85, 44.8], [0.02, 4.6, 43.5], [-0.03, 0.86, 43.46], [-6.59, 9.03, 43.25], [-0.05, 6.74, 43.15], [-2.2, 3.87, 43.0], [1.62, 7.82, 42.62], [2.9, 5.04, 42.1], [1.07, 3.82, 41.66], [-1.01, 0.82, 41.54], [-0.98, 3.18, 41.44], [0.24, 5.84, 41.28], [-7.62, 7.63, 41.26], [2.09, 7.54, 39.9], [2.05, 3.8, 39.87], [-4.54, 11.98, 39.72], [-2.32, 3.57, 39.62], [-0.11, 6.75, 39.5], [-0.65, 4.62, 39.05], [0.64, 1.84, 38.53], [3.16, 6.77, 38.08], [1.07, 3.77, 37.97], [1.1, 6.13, 37.87], [-2.02, 2.65, 37.71], [-5.54, 10.58, 37.69], [-0.17, 4.34, 36.32], [-0.21, 0.6, 36.3], [-6.8, 8.79, 36.14], [-0.24, 6.52, 36.04], [-2.37, 3.56, 35.93], [1.44, 7.57, 35.48], [2.72, 4.77, 34.97], [0.85, 3.56, 34.55], [3.17, 6.72, 34.45], [-1.14, 2.89, 34.34], [0.03, 5.57, 34.12], [-7.79, 7.35, 34.1], [1.86, 7.22, 32.84], [1.84, 3.38, 32.76], [-4.71, 11.73, 32.68], [-2.59, 3.29, 32.26], [-0.35, 6.5, 32.33], [-0.83, 4.3, 31.86], [0.46, 1.48, 31.21], [2.84, 6.55, 31.15], [0.9, 3.61, 30.94], [0.87, 5.81, 30.82], [-2.23, 2.19, 30.62], [2.89, 4.35, 30.66], [-6.5, 4.82, 47.0], [-1.92, 7.08, 47.01], [-4.28, 3.04, 46.73], [-6.56, 6.79, 46.51], [-4.34, 10.21, 46.51], [-4.73, 7.88, 46.49], [-3.48, 5.17, 45.69], [-5.38, 3.96, 45.28], [-3.09, 7.15, 45.32], [-3.07, 9.43, 45.0], [-6.09, 6.01, 44.79], [-0.97, 7.78, 44.8], [-4.32, 7.67, 43.5], [-4.38, 3.94, 43.46], [-2.24, 5.96, 43.25], [-4.4, 9.81, 43.15], [-6.54, 6.94, 43.0], [-2.72, 10.89, 42.62], [-1.44, 8.11, 42.1], [-3.27, 6.9, 41.66], [-5.36, 3.9, 41.54], [-5.33, 6.25, 41.44], [-4.11, 8.91, 41.28], [-3.28, 4.55, 41.26], [-2.26, 10.61, 39.9], [-2.3, 6.87, 39.87], [-0.2, 8.91, 39.72], [-6.67, 6.64, 39.62], [-4.46, 9.83, 39.5], [-4.99, 7.69, 39.05], [-3.7, 4.92, 38.53], [-1.19, 9.84, 38.08], [-3.27, 6.84, 37.97], [-3.24, 9.2, 37.87], [-6.37, 5.72, 37.71], [-1.19, 7.5, 37.69], [-4.52, 7.42, 36.32], [-4.56, 3.67, 36.3], [-2.45, 5.71, 36.14], [-4.58, 9.59, 36.04], [-6.72, 6.63, 35.93], [-2.91, 10.64, 35.48], [-1.59, 7.85, 34.93], [-3.49, 6.64, 34.58], [-1.17, 9.8, 34.38], [-5.48, 6.01, 34.34], [-4.26, 8.66, 34.11], [-3.48, 4.25, 34.08], [-2.31, 10.48, 32.72], [-2.48, 6.48, 32.79], [-0.41, 8.63, 32.48], [-6.93, 6.41, 32.38], [-4.71, 9.63, 32.34], [-5.24, 7.4, 31.83], [-3.87, 4.65, 31.19], [-1.46, 9.63, 30.89], [-3.44, 6.7, 31.07], [-3.35, 8.84, 31.07], [-6.63, 5.29, 30.37], [-1.53, 7.11, 30.47]], "largest_force_eV_per_A": 0.046}, "notes_on_the_results": {"warnings": ["Spin–orbit coupling may close or invert PbSe's gap, so its edges may be out by a few tenths of an eV.", "The comparison with measurements had no search of the whole zone, and took every spin–orbit shift from r²SCAN, so it doesn't test how the edges of PbSe are found here."]}, "run_times": ["structure search with the learned potential PET-MAD and D3 (186 atoms): 632 s on 16 vCPUs (AMD EPYC).", "r²SCAN+rVV10 potentials and edges of a bulk crystal in our DFT code, 2 runs (2 to 12 atoms): 4 to 8 s each on 16 vCPUs (AMD EPYC, Intel Xeon).", "HSE06 band edges of a bulk crystal in our DFT code, 2 runs (2 to 12 atoms): 6 to 8 s each on 16 vCPUs (AMD EPYC).", "r²SCAN+rVV10 relaxation of a slab in our DFT code, 5 runs (66 to 186 atoms): 90 to 1,119 s each on 16 vCPUs (Intel Xeon).", "r²SCAN+rVV10 single point of a slab in our DFT code, 5 runs (66 to 186 atoms): 66 to 510 s each on 16 vCPUs (Intel Xeon).", "HSE06 band edges of PbSe, at listed points and over the zone, in our DFT code (2 atoms): 9 s on 16 vCPUs (Intel Xeon).", "HSE06 band edges of PbSe over the zone, without and with spin–orbit coupling, each started from r²SCAN, in our DFT code (2 atoms): 41 s on 16 vCPUs (Intel Xeon).", "HSE06 band edges of ZrO₂, at listed points and over the zone, in our DFT code (12 atoms): 14 s on 16 vCPUs (AMD EPYC)."]}